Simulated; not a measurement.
{"reaction": "RhCl(PF3)2 + H2O → RhH(OH)Cl(PF3)2", "what": "Oxidative addition in the gas: the metal inserts into the O–H bond of H2O.", "about": "One reaction of two uncharged molecules in the gas. The first is a precursor for atomic layer or chemical vapour deposition, a fragment of one or the product of its earlier exchanges, and the other a co-reactant, etchant, by-product or radical that it may meet. Such reactions run where doses overlap, and are only analogues of those on a surface. The reaction was listed by rule, so the same pair may react faster in another way, and its molecules may never have been made. Each is taken as a monomer, though some, such as BH3 and many of Al's, dimerise. Formulas show which atoms are joined, and no multiple bonds.", "method": {"program": "PySCF 2.15.1, in Gaussian basis sets with density fitting. Elements beyond Kr have scalar-relativistic core potentials, and lighter ones no relativity.", "search": "The learned potential OrbMol-v2 searched each molecule's shapes, conformers and spins. It sought the path from random guesses with the bonds half made, and by drawing the free molecules together, and followed each saddle down on both sides. Isomers of one complex are taken to interconvert freely.", "structures": "The lowest few forms of each molecule and the lowest path's saddles were relaxed in ωB97X-D3(BJ), in def2-TZVP with def2-SVP on C and H. So were that path's intermediates, and the reactants' complex and the deepest one where the potential binds them by over 34 kJ/mol, in one whole spin. That functional also gave the harmonic vibrations (by finite differences), the dipoles, the Mayer bond orders and the Hirshfeld charges, whose free atoms are spherical, spin-restricted Hartree–Fock ones.", "energies": "Single points on those structures in def2-TZVPD, with no counterpoise correction. ωB97M-V is the main method, and each molecule has the spin that is lowest in it. Open shells are unrestricted, and so is a singlet saddle, pair's complex or molecule with a partly filled d shell, where ωB97X-D3(BJ) finds that lower. Those states were tested for stability only in that functional, from which the others start. The d⁰ molecules of Cr, Ru and Os were tested too, unless a doubt says otherwise, but are taken as open shells only where all four functionals prefer that by 8 kJ/mol or more, since exact exchange favours it. Other singlet molecules are restricted and untested. r²SCAN has no exact exchange, and usually puts barriers too low. Spin–orbit coupling is left out, but for the levels of free O, OH and halogen atoms, which are from separate first-order PBE0 runs in our DFT code.", "CCSD(T)": "On restricted Hartree–Fock orbitals with a frozen core, in def2-TZVPP, plus MP2's change on going to def2-QZVPP. It isn't extrapolated to a complete basis. Transition metals' outer s and p shells, and the d shells of Ga to Br and In to I, are correlated in these valence bases with no counterpoise correction, which overbinds their saddles and complexes (by up to 26 kJ/mol, or 39%, in a few tests in MP2).", "thermal_terms": "Ideal gases at 1 bar, of rigid rotors with unscaled harmonic vibrations, each in one conformer. The entropy of modes under about 100 cm⁻¹ is damped by Grimme's formula. All the methods share these terms.", "rates": "Transition-state theory from the free reactants over each saddle, with Eckart's tunnelling. That is in series with their meeting, as hard spheres 5 Å across, and with the products' parting, by detailed balance with such a meeting (or for a single product, with its falling apart at kT/h). They're forward rates, in the limit of high pressure, with any complex in a steady state. An error of 10 kJ/mol changes one eightfold at 300 °C. The shared entropies' error can be tenfold too, and isn't in the spread."}, "known_errors": ["Against measurements on small molecules, ωB97M-V missed three of our five marks. Its reaction enthalpies are off by 7 kJ/mol on average (8%) in 27 cases with no transition metal, which passed, and by 20 (24%) in 14 with one, which missed. Its 16 rates of abstraction are off threefold on average, which passed. Its 12 other rates are off twentyfold, and their changes between like cases by 106%, which missed. The worst are its only two of transition metals: Ti(NMe2)4 with NH3 is ten million times too slow, for no known reason, and Fe(CO)4 with H2, which changes spin, 20,000 times too fast. Its 20 activation energies are off by 7 kJ/mol (42%), which missed. In that order CCSD(T), which lacks that Ti case, is off by 6%, 16%, elevenfold, eightfold and 21%. Four more cases have no calculated rate. Nearly all the rates are of silanes and germanes, and none is of Mo, W, Ru, Rh or Ir, nor of an exchange between centres, a silylation, an addition to an oxo or a transfer of O.", "In 47 random cases with a rate, most of them small, a separate search from other random starts gave one over ten times higher in 1 (2%), by 300,000 times, and over ten times lower in 2.", "DFT refines only the potential's lowest saddle for a stage, unless that fails. "], "molecules": {"RhCl(PF3)2": {"spin": "singlet", "charges_e": ["Rh +0.13"], "dipole_D": 2.99, "symmetry_number": 1}, "H2O": {"spin": "singlet", "reacting_bonds": ["O–H 0.96 Å, order 1.00"], "dipole_D": 2.05, "symmetry_number": 2}, "RhH(OH)Cl(PF3)2": {"spin": "singlet", "reacting_bonds": ["Rh–O 1.94 Å, order 0.87", "Rh–H 1.51 Å, order 0.91"], "charges_e": ["Rh +0.27"], "dipole_D": 3.96, "symmetry_number": 1}}, "the_parted_bond_in_the_product": "O–H 2.88 Å, order 0.02", "reaction_enthalpy_at_298_K_kJ_mol": {"ωB97M-V": 23.1, "PW6B95-D3(BJ)": 30.3, "PBE0-D3(BJ)": 22.1, "r²SCAN-D4": -8.3, "CCSD(T)": 20.7, "range": "38.6 kJ/mol, 185% of their mean size", "signs": "differ"}, "of_which_zero_point_kJ_mol": 2.6, "reaction_entropy_at_298_K_J_mol_K": -147.7, "ωB97M-V_reaction_free_energy_at_1_bar_kJ_mol": {"100 °C": 78.3, "200 °C": 93.1, "300 °C": 107.7, "400 °C": 122.0}, "paths": [{"whole_spin": "singlet", "tries": 192, "path": "The lowest found. A lower one may exist.", "stages": [{"saddle_between": "the reactants' complex and the product, by descents in DFT", "imaginary_mode_cm-1": "1031i", "enthalpy_over_the_free_reactants_at_298_K_kJ_mol": {"ωB97M-V": 71.1, "PW6B95-D3(BJ)": 73.3, "PBE0-D3(BJ)": 65.0, "r²SCAN-D4": 34.8, "CCSD(T)": 65.2, "range": "38.5 kJ/mol, 62% of their mean size", "signs": "agree"}, "of_which_zero_point_kJ_mol": -1.3, "entropy_at_298_K_J_mol_K": -154.1, "parting": ["O–H 1.62 Å, order 0.25"], "forming": ["Rh–O 2.00 Å, order 0.72", "Rh–H 1.54 Å, order 0.73"], "charge_on_the_first_reactants_atoms_e": 0.14, "structure_Å": "Rh 0.00 0.00 0.00; Cl -0.54 0.64 -2.15; F -2.68 -1.51 -0.78; P -1.19 -1.77 -0.47; F -1.36 -2.89 0.60; F -0.81 -2.64 -1.69; F 1.23 0.41 2.92; P 0.56 -0.63 1.99; F 1.57 -1.80 2.12; F -0.55 -1.15 2.94; O 0.66 1.85 0.40; H -0.75 1.13 0.73; H 0.50 2.33 -0.42"}], "lowest_complexes_found": [{"what": "the reactants' complex", "enthalpy_over_the_free_reactants_at_298_K_kJ_mol": {"ωB97M-V": -103.6, "PW6B95-D3(BJ)": -96.6, "PBE0-D3(BJ)": -98.6, "r²SCAN-D4": -104.0, "range": "7.4 kJ/mol, 7% of their mean size", "signs": "agree"}, "entropy_at_298_K_J_mol_K": -140.7, "parting": ["O–H 0.98 Å, order 0.92"], "forming": ["Rh–O 2.17 Å, order 0.34", "Rh–H 2.48 Å, order 0.00"], "charge_on_the_first_reactants_atoms_e": -0.16}]}], "rates": {"°C": [100, 200, 300, 400], "log10_rate_constant_cm3_per_molecule_and_s": {"ωB97M-V": [-24.1, -21.9, -20.4, -19.3], "PW6B95-D3(BJ)": [-24.4, -22.1, -20.6, -19.5], "PBE0-D3(BJ)": [-23.2, -21.2, -19.9, -18.9], "r²SCAN-D4": [-19.0, -17.9, -17.1, -16.5], "CCSD(T)": [-23.3, -21.2, -19.9, -18.9], "range": [5.4, 4.2, 3.5, 3.0]}, "ωB97M-V_log10_chance_per_collision": [-14.8, -12.7, -11.2, -10.2], "ωB97M-V_limited_at_300_°C_by": "a saddle", "ωB97M-V_tunnelling_factor_at_the_highest_saddle": [2.1, 1.6, 1.4, 1.2]}, "doubts": ["A single product has to lose its energy in collisions, so at a reactor's low pressure the rate can be far lower, or the product may fall apart in another way.", "Some of these results are doubtful; see the notes after them."], "notes_on_the_results": {"doubts": ["In ωB97X-D3(BJ) RhH(OH)Cl(PF3)2 has a singlet form at least 31 kJ/mol lower, in which a new P–O bond has formed, so it may not last."]}, "run_times": ["search over shapes, conformers and spins, with the learned potential OrbMol-v2, 3 runs (3 to 13 atoms): 13 to 67 s each on 4 vCPUs (Intel Xeon).", "ωB97X-D3(BJ) relaxations and vibrations, and single points in four functionals, in PySCF, 2 runs (10 to 13 atoms): 1,721 to 2,380 s each on 16 vCPUs (AMD EPYC).", "ωB97X-D3(BJ) relaxations and vibrations, and single points in four functionals, in PySCF (3 atoms): 18 s on 4 vCPUs (AMD EPYC).", "search for a reaction's path, with the learned potential OrbMol-v2, 2 runs (13 atoms): 164 to 575 s each on 16 vCPUs (AMD EPYC, Intel Xeon).", "ωB97X-D3(BJ) saddle search and vibrations, and single points in four functionals, in PySCF (13 atoms): 2,857 s on 16 vCPUs (AMD EPYC).", "ωB97X-D3(BJ) relaxation of a complex, its vibrations, and single points in four functionals, in PySCF (13 atoms): 1,624 s on 16 vCPUs (Intel Xeon).", "CCSD(T) in a triple-zeta basis, and MP2 in that and a quadruple-zeta one, in PySCF, 3 runs (10 to 13 atoms): 4,893 to 7,040 s each on 32 vCPUs (AMD EPYC, Intel Xeon).", "CCSD(T) in a triple-zeta basis, and MP2 in that and a quadruple-zeta one, in PySCF (3 atoms): 5 s on 4 vCPUs (AMD EPYC)."]}